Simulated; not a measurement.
{"property": "segregation of a dopant, solute or vacancy to a planar fault", "host": "InN", "host_structure": "wurtzite", "fault": "I2 stacking fault on (0 0 0 1)", "guest": "Fe on a site of In, neutral", "series": ["Guests on sites of In at the I2 stacking fault on (0 0 0 1) in wurtzite InN"], "definition": "A segregation energy is that of the cell with the guest at a site, less that with it at the reference, 11.1 Å from the fault's middle. A negative one means that the fault binds the guest. The record is for this charge alone, which needn't be the stable one.", "method": "r²SCAN, with plane waves and PAW, in a fixed periodic cell of 192 sites, in which the faults lie 23 Å apart and the guest 12.3 Å from its images. The learned potential PET-MAD, which knows no charge, relaxed 24 starts, with the guest or its neighbours pushed off each site. r²SCAN relaxed every atom, from each ideal site, shaken and without symmetry. The plane waves faded out smoothly about a cutoff of 510 eV, with Gaussian smearing of 0.01 eV, and energies are taken to zero width. The k-mesh was 2×2×1, shifted off Γ. The DFT code's search for lower electronic states ran on each final structure, and included magnetic ones. HSE06 and PBEsol repeated the main sites as single points on r²SCAN's structures, at 480 and 480 eV. The structures were scaled by 0.998 for PBEsol, which brings the pure host to that functional's own volume. There is no spin–orbit coupling, and no vibration or temperature. Neighbours are listed out to 2.64 Å, or to 1.22 times the nearest one's distance if that is more.", "known_errors": "No segregation energy has been checked against a measurement. Wider or longer cells moved ten guests' energies by 0.003 eV (3%) on average, and at most by 0.019. A search with about three times the starts, and harder shakes, changed one of 32 cases drawn at random by over 0.01 eV: an interstitial H, by 0.08. None of those guests had a lone pair.", "segregation_energy_on_the_site_nearest_the_fault's_middle_eV": {"r2SCAN": 0.014, "HSE06": 0.023, "PBEsol": 0.004}, "agreement": "A method is within 0.01 of zero, so the sign is unsure. They span 0.019, or 139% of their mean size.", "lowest_site_near_the_fault": {"height_ang": 3.22, "segregation_energy_eV": {"r2SCAN": -0.008, "HSE06": 0.0, "PBEsol": -0.015}}, "sites": [{"height_ang": 0.35, "segregation_energy_eV": {"r2SCAN": 0.014, "HSE06": 0.023, "PBEsol": 0.004}, "r2SCAN": {"without_the_guest": {"stacking": "cubic", "neighbours_ang": "3 N at 2.166, 1 N at 2.174", "bader_charge_e": 1.54}, "neighbours_ang": "4 N at 2.002", "move_off_the_site_ang": 0.01, "bader_charge_e": 1.52, "moment_muB": 3.9, "gap_on_a_mesh_that_misses_the_band_edges_eV": 1.01}}, {"height_ang": -2.53, "segregation_energy_eV": {"r2SCAN": 0.022, "HSE06": 0.024, "PBEsol": 0.017}, "r2SCAN": {"without_the_guest": {"stacking": "cubic", "neighbours_ang": "3 N at 2.164, 1 N at 2.174", "bader_charge_e": 1.55}, "neighbours_ang": "4 N at 2.002", "move_off_the_site_ang": 0.01, "bader_charge_e": 1.53, "moment_muB": 3.91, "gap_on_a_mesh_that_misses_the_band_edges_eV": 0.96}}, {"height_ang": 3.22, "segregation_energy_eV": {"r2SCAN": -0.008, "HSE06": 0.0, "PBEsol": -0.015}, "r2SCAN": {"without_the_guest": {"stacking": "hexagonal", "neighbours_ang": "4 N at 2.165", "bader_charge_e": 1.54}, "neighbours_ang": "1 N at 1.994, 3 N at 2.003", "move_off_the_site_ang": 0.01, "bader_charge_e": 1.53, "moment_muB": 3.9, "gap_on_a_mesh_that_misses_the_band_edges_eV": 1.04}}, {"height_ang": -5.39, "segregation_energy_eV": {"r2SCAN": 0.0}, "r2SCAN": {"without_the_guest": {"stacking": "hexagonal", "neighbours_ang": "3 N at 2.163, 1 N at 2.168", "bader_charge_e": 1.55}, "neighbours_ang": "1 N at 1.992, 3 N at 2.004", "move_off_the_site_ang": 0.01, "bader_charge_e": 1.54, "moment_muB": 3.91, "gap_on_a_mesh_that_misses_the_band_edges_eV": 0.95}}, {"height_ang": 8.95, "segregation_energy_eV": {"r2SCAN": 0.0}, "r2SCAN": {"without_the_guest": {"stacking": "hexagonal", "neighbours_ang": "3 N at 2.163, 1 N at 2.168", "bader_charge_e": 1.55}, "neighbours_ang": "1 N at 1.992, 3 N at 2.004", "move_off_the_site_ang": 0.01, "bader_charge_e": 1.54, "moment_muB": 3.91, "gap_on_a_mesh_that_misses_the_band_edges_eV": 1.0}}, {"height_ang": -11.12, "role": "the reference", "stands_at_eV": 0.0, "r2SCAN": {"without_the_guest": {"stacking": "hexagonal", "neighbours_ang": "3 N at 2.163, 1 N at 2.168", "bader_charge_e": 1.55}, "neighbours_ang": "1 N at 1.992, 3 N at 2.004", "move_off_the_site_ang": 0.01, "bader_charge_e": 1.54, "moment_muB": 3.91, "gap_on_a_mesh_that_misses_the_band_edges_eV": 0.98}}], "change_in_the_fault's_energy_for_each_percent_of_those_sites_mJ_per_m2": {"about": "It's an estimate for dilute guests spread at random, with no segregation. One part sums the energies on the 4 atomic planes of In nearest the fault, and is uncertain by about 0.3, from the reference alone. The other is from the fault's own stress, as each per cent changes the lattice by −0.09%, taken as alike along all axes.", "r2SCAN": -0.6, "its_parts": {"from_the_sites": 0.4, "from_the_lattice": -1.0}}, "relaxation_volume_at_the_reference_from_the_cell's_pressure_r2SCAN_ang3": -8.5, "clean_fault_r2SCAN": {"energy_mJ_per_m2": 83.4, "expansion_along_the_normal_ang": 0.038, "volume_for_each_site_ang3": 15.62}, "perfect_crystal_r2SCAN": {"space_group": "P6_3mc (186)", "unstrained_cell_to_which_the_indices_refer": {"a_ang": 3.548, "b_ang": 3.548, "c_ang": 5.722, "alpha": 90.0, "beta": 90.0, "gamma": 120.0}, "bulk_modulus_at_fixed_shape_and_sites_GPa": 140, "unstrained_gap_eV": 0.08}, "structures_r2SCAN": {"about": "The atoms are those nearest the guest, in Å from it, with z along the fault's normal.", "cell_ang": [[10.643, -6.145, 0.0], [0.0, 12.289, 0.0], [-1.774, -1.024, 22.926]], "at_a_height_of_0.35_ang": ["Fe 0.000 0.000 0.000", "N -1.639 -0.947 -0.650", "N 0.000 1.893 -0.650", "N 1.639 -0.946 -0.650", "N 0.000 0.000 2.004", "In 0.000 -2.022 2.829", "In 1.751 1.011 2.829", "In -1.752 1.011 2.829", "In -1.749 -1.010 -2.841", "In 0.000 2.019 -2.841", "In 1.749 -1.010 -2.841", "In 1.754 3.034 -0.005", "In 3.505 0.002 -0.006", "In -1.751 -3.037 -0.005", "In 1.751 -3.036 -0.005", "In -3.505 0.002 -0.005", "In -1.754 3.034 -0.005"], "at_the_reference": ["Fe 0.000 0.000 0.000", "N 0.000 0.000 1.992", "N 1.642 0.948 -0.649", "N 0.000 -1.896 -0.649", "N -1.642 0.948 -0.649", "In 1.753 1.012 2.811", "In 0.000 -2.023 2.811", "In -1.752 1.012 2.811", "In 1.748 1.009 -2.835", "In 0.000 -2.019 -2.835", "In -1.748 1.009 -2.835", "In 1.749 3.039 -0.013", "In 3.506 -0.004 -0.013", "In -1.757 -3.034 -0.013", "In 1.757 -3.034 -0.013", "In -3.506 -0.004 -0.013", "In -1.749 3.039 -0.013", "N 0.000 0.000 -3.587"]}, "run_times": ["r²SCAN relaxation of the perfect crystal, in the DFT code (4 atoms): 14 s on 8 vCPUs (AMD EPYC).", "r²SCAN relaxation of a fault, with single points of it and of the perfect crystal, in the DFT code (16 atoms): 78 s on 16 vCPUs (AMD EPYC).", "a search of a guest's sites and forms on the learned potential PET-MAD (192 atoms): 84 s on 16 vCPUs (AMD EPYC).", "r²SCAN runs of the wide cell without a guest, in the DFT code, 2 runs (192 atoms): 22 to 160 s each on 16 vCPUs (AMD EPYC).", "r²SCAN relaxation and single point of a guest at one site, in the DFT code, 6 runs (192 atoms): 778 to 2,307 s each on 16 vCPUs (AMD EPYC, Intel Xeon, Intel Xeon 6975P-C).", "HSE06 single points on r²SCAN's structures, in the DFT code (192 atoms): 173 s on one H100.", "PBEsol search for the perfect crystal's volume, in the DFT code (4 atoms): 5 s on 8 vCPUs (AMD EPYC).", "PBEsol single points on r²SCAN's structures, in the DFT code, 4 runs (192 atoms): 496 to 809 s each on 16 vCPUs (AMD EPYC 9755, Intel Xeon)."]}